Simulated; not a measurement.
{"reaction": "RhCp + N2O → RhOCp + N2", "what": "Oxidation in the gas: N2O gives its O to the metal.", "abbreviations": {"Cp": "cyclopentadienyl, C5H5"}, "about": "One reaction of two uncharged molecules in the gas. The first is a precursor for atomic layer or chemical vapour deposition, a fragment of one or the product of its earlier exchanges, and the other a co-reactant, etchant, by-product or radical that it may meet. Such reactions run where doses overlap, and are only analogues of those on a surface. The reaction was listed by rule, so the same pair may react faster in another way, and its molecules may never have been made. Each is taken as a monomer, though some, such as BH3 and many of Al's, dimerise. Formulas show which atoms are joined, and no multiple bonds.", "method": {"program": "PySCF 2.15.1, in Gaussian basis sets with density fitting. Elements beyond Kr have scalar-relativistic core potentials, and lighter ones no relativity.", "search": "The learned potential OrbMol-v2 searched each molecule's shapes, conformers and spins. It sought the path from random guesses with the bonds half made, and by drawing the free molecules together, and followed each saddle down on both sides. Isomers of one complex are taken to interconvert freely.", "structures": "The lowest few forms of each molecule and the lowest path's saddles were relaxed in ωB97X-D3(BJ), in def2-TZVP with def2-SVP on C and H. So were that path's intermediates, and the reactants' complex and the deepest one where the potential binds them by over 34 kJ/mol, in one whole spin. That functional also gave the harmonic vibrations (by finite differences), the dipoles, the Mayer bond orders and the Hirshfeld charges, whose free atoms are spherical, spin-restricted Hartree–Fock ones.", "energies": "Single points on those structures in def2-TZVPD, with no counterpoise correction. ωB97M-V is the main method, and each molecule has the spin that is lowest in it. Open shells are unrestricted, and so is a singlet saddle, pair's complex or molecule with a partly filled d shell, where ωB97X-D3(BJ) finds that lower. Those states were tested for stability only in that functional, from which the others start. The d⁰ molecules of Cr, Ru and Os were tested too, unless a doubt says otherwise, but are taken as open shells only where all four functionals prefer that by 8 kJ/mol or more, since exact exchange favours it. Other singlet molecules are restricted and untested. r²SCAN has no exact exchange, and usually puts barriers too low. Spin–orbit coupling is left out, but for the levels of free O, OH and halogen atoms, which are from separate first-order PBE0 runs in our DFT code.", "CCSD(T)": "On restricted Hartree–Fock orbitals with a frozen core, in def2-TZVPP, plus MP2's change on going to def2-QZVPP. It isn't extrapolated to a complete basis. Transition metals' outer s and p shells, and the d shells of Ga to Br and In to I, are correlated in these valence bases with no counterpoise correction, which overbinds their saddles and complexes (by up to 26 kJ/mol, or 39%, in a few tests in MP2).", "thermal_terms": "Ideal gases at 1 bar, of rigid rotors with unscaled harmonic vibrations, each in one conformer. The entropy of modes under about 100 cm⁻¹ is damped by Grimme's formula. All the methods share these terms.", "rates": "Transition-state theory from the free reactants over each saddle, with Eckart's tunnelling. That is in series with their meeting, as hard spheres 5 Å across, and with the products' parting, by detailed balance with such a meeting (or for a single product, with its falling apart at kT/h). They're forward rates, in the limit of high pressure, with any complex in a steady state. An error of 10 kJ/mol changes one eightfold at 300 °C. The shared entropies' error can be tenfold too, and isn't in the spread."}, "known_errors": ["Against measurements on small molecules, ωB97M-V missed three of our five marks. Its reaction enthalpies are off by 7 kJ/mol on average (8%) in 27 cases with no transition metal, which passed, and by 20 (24%) in 14 with one, which missed. Its 16 rates of abstraction are off threefold on average, which passed. Its 12 other rates are off twentyfold, and their changes between like cases by 106%, which missed. The worst are its only two of transition metals: Ti(NMe2)4 with NH3 is ten million times too slow, for no known reason, and Fe(CO)4 with H2, which changes spin, 20,000 times too fast. Its 20 activation energies are off by 7 kJ/mol (42%), which missed. In that order CCSD(T), which lacks that Ti case, is off by 6%, 16%, elevenfold, eightfold and 21%. Four more cases have no calculated rate. Nearly all the rates are of silanes and germanes, and none is of Mo, W, Ru, Rh or Ir, nor of an exchange between centres, a silylation, an addition to an oxo or a transfer of O.", "In 47 random cases with a rate, most of them small, a separate search from other random starts gave one over ten times higher in 1 (2%), by 300,000 times, and over ten times lower in 2.", "DFT refines only the potential's lowest saddle for a stage, unless that fails. "], "molecules": {"RhCp": {"spin": "triplet", "other_spins_over_it_kJ_mol": {"singlet, as one determinant that mixes spins (⟨S²⟩ is 1.01 in ωB97M-V), so the pure spin's gap can be twice this": {"ωB97M-V": 27.8, "PW6B95-D3(BJ)": 25.3, "PBE0-D3(BJ)": 26.3, "r²SCAN-D4": 24.7}}, "charges_e": ["Rh +0.23"], "dipole_D": 1.63, "symmetry_number": 5}, "N2O": {"spin": "singlet", "reacting_bonds": ["N–O 1.18 Å, order 1.74"], "charges_e": ["N +0.22"], "dipole_D": 0.16, "symmetry_number": 1}, "RhOCp": {"spin": "singlet", "reacting_bonds": ["Rh–O 1.70 Å, order 1.71"], "charges_e": ["Rh +0.37"], "dipole_D": 5.17, "symmetry_number": 1}, "N2": {"spin": "singlet", "dipole_D": 0.0, "symmetry_number": 2}}, "reaction_enthalpy_at_298_K_kJ_mol": {"ωB97M-V": -248.0, "PW6B95-D3(BJ)": -242.0, "PBE0-D3(BJ)": -227.5, "r²SCAN-D4": -278.9, "CCSD(T)": -325.2, "range": "97.7 kJ/mol, 37% of their mean size", "signs": "agree"}, "of_which_zero_point_kJ_mol": -3.1, "reaction_entropy_at_298_K_J_mol_K": 2.3, "ωB97M-V_reaction_free_energy_at_1_bar_kJ_mol": {"100 °C": -248.6, "200 °C": -248.3, "300 °C": -248.0, "400 °C": -247.7}, "paths": [{"whole_spin": "singlet", "tries": 728, "path": "The lowest found, which DFT didn't confirm whole, so it has no rate. A lower one may exist.", "stages": [{"no_saddle_in_DFT": "The potential has one between the reactants' complex and the products' complex. DFT converged no saddle from it.", "electronic_energy_of_the_potentials_saddle_over_the_free_reactants_kJ_mol": {"ωB97M-V": 8.5, "PW6B95-D3(BJ)": -8.9, "PBE0-D3(BJ)": -13.2, "r²SCAN-D4": -63.5, "range": "72.0 kJ/mol, 306% of their mean size", "signs": "differ"}}]}, {"whole_spin": "triplet", "tries": 884, "path": "The lowest found. A lower one may exist.", "stages": [{"imaginary_mode_cm-1": "613i", "enthalpy_over_the_free_reactants_at_298_K_kJ_mol": {"ωB97M-V": -28.6, "PW6B95-D3(BJ)": -23.8, "PBE0-D3(BJ)": -23.0, "r²SCAN-D4": -71.4, "CCSD(T)": -55.5, "range": "48.4 kJ/mol, 120% of their mean size", "signs": "agree"}, "of_which_zero_point_kJ_mol": -5.3, "entropy_at_298_K_J_mol_K": -132.3, "parting": ["N–O 1.56 Å, order 0.74"], "forming": ["Rh–O 1.98 Å, order 0.63"], "other_bonds_between_the_two": ["Rh–N 2.23 Å, order 0.35"], "charge_on_the_first_reactants_atoms_e": 0.34, "spin_on_them": 1.03, "structure_Å": "Rh 0.00 0.00 0.00; C 0.11 -2.06 -0.67; H 0.55 -2.34 -1.63; C 0.79 -2.01 0.58; H 1.84 -2.22 0.75; C -0.15 -1.55 1.55; H 0.07 -1.36 2.60; C -1.44 -1.44 0.94; H -2.36 -1.13 1.44; C -1.27 -1.70 -0.44; H -2.05 -1.66 -1.21; N 0.66 2.03 0.67; N 0.56 2.39 -0.42; O 0.08 1.34 -1.46"}], "lowest_complexes_found": [{"what": "the products' complex", "enthalpy_over_the_free_reactants_at_298_K_kJ_mol": {"ωB97M-V": -225.1, "PW6B95-D3(BJ)": -224.0, "PBE0-D3(BJ)": -220.2, "r²SCAN-D4": -275.6, "range": "55.4 kJ/mol, 23% of their mean size", "signs": "agree"}, "entropy_at_298_K_J_mol_K": -126.1, "parting": ["N–O 2.71 Å, order 0.00"], "forming": ["Rh–O 1.79 Å, order 1.30"], "other_bonds_between_the_two": ["Rh–N 2.05 Å, order 0.36"], "charge_on_the_first_reactants_atoms_e": 0.27, "spin_on_them": 1.01}, {"what": "the reactants' complex", "enthalpy_over_the_free_reactants_at_298_K_kJ_mol": {"ωB97M-V": -58.8, "PW6B95-D3(BJ)": -71.8, "PBE0-D3(BJ)": -80.9, "r²SCAN-D4": -106.1, "range": "47.3 kJ/mol, 60% of their mean size", "signs": "agree"}, "entropy_at_298_K_J_mol_K": -123.5, "parting": ["N–O 1.18 Å, order 1.83"], "forming": ["Rh–O 4.35 Å, order 0.03"], "other_bonds_between_the_two": ["Rh–N 2.06 Å, order 0.25"], "charge_on_the_first_reactants_atoms_e": -0.03, "spin_on_them": 1.89}]}], "rates": {"whole_spin": "triplet", "°C": [100, 200, 300, 400], "log10_rate_constant_cm3_per_molecule_and_s": {"ωB97M-V": [-9.7, -10.2, -10.6, -10.8], "PW6B95-D3(BJ)": [-10.2, -10.7, -11.0, -11.2], "PBE0-D3(BJ)": [-10.2, -10.7, -11.0, -11.2], "r²SCAN-D4": [-9.4, -9.4, -9.3, -9.3], "CCSD(T)": [-9.4, -9.4, -9.4, -9.4], "range": [0.8, 1.3, 1.7, 1.9]}, "ωB97M-V_log10_chance_per_collision": [-0.3, -0.8, -1.2, -1.5], "ωB97M-V_limited_at_300_°C_by": "a saddle", "ωB97M-V_tunnelling_factor_at_the_highest_saddle": [1.0, 1.0, 1.0, 1.0]}, "doubts": ["N2O's saddles are easily missed. In 49 such reactions of carbonyls, half as many tries again raised three rates (6%) by two to six powers of ten, so a far faster path may exist.", "Some of these results are doubtful; see the notes after them."], "notes_on_the_results": {"doubts": ["The rate is the triplet path's, which the products in their lowest spins can reach only by a change of spin. That crossing wasn't calculated, and can make it far slower, unless they can first form in that spin at little cost.", "Its highest saddle lies below the free reactants in electronic energy, where transition-state theory overstates the rate. No barrier was sought on the way into the complex before it."]}, "run_times": ["search over shapes, conformers and spins, with the learned potential OrbMol-v2, 4 runs (2 to 12 atoms): 12 to 56 s each on 4 vCPUs (AMD EPYC, Intel Xeon).", "ωB97X-D3(BJ) relaxations and vibrations, and single points in four functionals, in PySCF, 2 runs (11 to 12 atoms): 617 to 627 s each on 8 vCPUs (AMD EPYC).", "ωB97X-D3(BJ) relaxations and vibrations, and single points in four functionals, in PySCF, 2 runs (2 to 3 atoms): 9 to 39 s each on 4 vCPUs (AMD EPYC).", "search for a reaction's path, with the learned potential OrbMol-v2, 6 runs (14 atoms): 446 to 754 s each on 16 vCPUs (AMD EPYC, Intel Xeon).", "ωB97X-D3(BJ) saddle search and vibrations, and single points in four functionals, in PySCF, 2 runs (14 atoms): 2,839 to 3,068 s each on 8 vCPUs (AMD EPYC).", "ωB97X-D3(BJ) relaxation of a complex, its vibrations, and single points in four functionals, in PySCF, 2 runs (14 atoms): 2,028 to 2,221 s each on 8 vCPUs (Intel Xeon).", "CCSD(T) in a triple-zeta basis, and MP2 in that and a quadruple-zeta one, in PySCF (14 atoms): 20,873 s on 32 vCPUs (AMD EPYC).", "CCSD(T) in a triple-zeta basis, and MP2 in that and a quadruple-zeta one, in PySCF, 2 runs (11 to 12 atoms): 1,406 to 3,381 s each on 16 vCPUs (AMD EPYC).", "CCSD(T) in a triple-zeta basis, and MP2 in that and a quadruple-zeta one, in PySCF, 2 runs (2 to 3 atoms): 11 to 19 s each on 4 vCPUs (AMD EPYC)."]}